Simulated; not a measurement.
{"material": "C2/c BeP₂(11-1) on Fm-3m SrTe(100)", "family": "junctions of semiconductors and insulators", "design": {"substrate": "SrTe", "film": "BeP2", "fit": 1}, "method": "One abrupt interface between two stoichiometric slabs in vacuum, at 0 K, with the film strained to the substrate. Indices are on the axes of each space group's standard setting. Each crystal was relaxed beforehand in r²SCAN+rVV10 in VASP. The learned potential PET-MAD ranked its faces and endings, and with D3 chose the arrangement, and but for magnetic metals and some other magnets set the film's thinning and inner displacements and each slab's far face, which DFT holds as they are. r²SCAN+rVV10 in our DFT code (PAW, 480 eV, dipole correction) relaxed up to 6 Å on each side of the interface, and the same atoms of each slab alone, for up to three pairs of endings. The values are those of the pair with the highest work of separation less the cost of its two cuts, which is the potential's less what the bare slabs gain in DFT. Band edges are those of the unstrained bulk crystals in HSE06, plus any spin–orbit shift from r²SCAN in VASP, lined up by the atoms' potentials in each slab's middle, and followed to the interface along any field there.", "check_against_measurements": {"summary": "The valence offsets were compared with published measurements on 103 pairs, whatever face was measured, and the conduction offsets on 40, many of them derived from measured gaps. They were 0.91 and 0.93 eV off (root mean square). Half of the valence offsets were within 0.38 eV, but 19 missed by over 1 eV, and the worst by 3.9 eV. Sorted afterwards, those with a face that is said to be made neutral by a partly filled plane, or with a warning of a field, did no better than predicting no change, and those with a gap of over 6 eV were about 1.2 eV off. The work and the dipole are unchecked. About a fifth of the library was added after this comparison: most of its magnets, ordered alloys and semimetals, every crystal of over 24 atoms, and those with Pr, Nd or a noble gas.", "properties": {"valence offset": {"bar": "missed, with a mean error in a change of 0.92 eV, against a bar of 0.35 and 1.76 for predicting no change", "least_change_taken_as_resolved": "0.95 eV"}, "conduction offset": {"bar": "missed, with a mean error in a change of 0.70 eV, against a bar of 0.35 and 1.42 for predicting no change", "least_change_taken_as_resolved": "0.95 eV"}}}, "known_limit": "Our DFT code often warns that a k-mesh, which is shifted off Γ, lacks the crystal's symmetry. For 107 bulk crystals with that warning, the HSE06 gaps were within 0.1 eV of VASP's. Its effect on the slabs is untested.", "warnings": ["Nothing tests how far the two crystals would react in time, or whether this interface could be grown. Other faces, endings or oxygen contents can give very different values."], "substrate": {"formula": "SrTe", "space_group": "Fm-3m", "lattice_lengths_A": [6.679, 6.679, 6.679], "face": "(100)", "cells_in_the_ending": 1, "outer_planes_before_relaxing": "SrTe, SrTe at 3.3 Å", "on_the_relaxed_bare_face": "each element's outermost atom lies at a depth of 0.0 Å for Te and 0.1 Å for Sr", "hse06_gap_eV": 2.2, "r2scan_rvv10_gap_without_spin_orbit_coupling_eV": 2.1, "spin_orbit_coupling_included": true, "bare_ionisation_energy_eV": 4.61, "bare_electron_affinity_eV": 2.42}, "film": {"formula": "BeP2", "space_group": "C2/c", "lattice_lengths_A": [10.013, 10.014, 7.905], "face": "(11-1)", "cells_in_the_ending": 1, "outer_planes_before_relaxing": "Be₃P₃, BeP₅ at 0.8 Å, BeP₅ at 2.9 Å", "on_the_relaxed_bare_face": "each element's outermost atom lies at a depth of 0.0 Å for P and 0.6 Å for Be", "note": "The lattice lengths are the unstrained crystal's, and the bare levels the strained film's.", "hse06_gap_eV": 1.55, "r2scan_rvv10_gap_without_spin_orbit_coupling_eV": 1.04, "spin_orbit_coupling_included": false, "bare_ionisation_energy_eV": 5.54, "bare_electron_affinity_eV": 3.99}, "fit": "2 cells of BeP₂(11-1) on 6 of SrTe(100), with [101] along [01-3], in 133.8 Å² and 264 atoms; the film is strained by +5.0% and −2.1% in the plane and −0.4% along its normal", "values": {"valence_offset_eV": 0.39, "conduction_offset_eV": -0.26, "work_of_separation_J_per_m2": 0.73, "shortest_distance_across_A": 2.61, "interface_dipole_eV": 1.31, "alignment": "straddling (type I), with the lower conduction edge in BeP₂ and the higher valence edge in BeP₂"}, "standard_errors": {}, "definitions": {"valence_offset_eV": "The film's valence edge less the substrate's.", "conduction_offset_eV": "The film's conduction edge less the substrate's.", "work_of_separation_J_per_m2": "The energy to part the interface into two relaxed slabs, with the film still strained.", "shortest_distance_across_A": "The shortest distance between an atom of the substrate and one of the film.", "interface_dipole_eV": "How far joining raises the film's levels against the substrate's, from where a common vacuum level puts them."}, "search": ["the learned potential PET-MAD, with D3's dispersion, relaxed 32 placings, and has a work of separation of 0.72 J/m² for this one", "SrTe ends, before relaxing and in one cell of its face, in SrTe, SrTe at 3.3 Å", "BeP₂ ends, before relaxing and in one cell of its face, in Be₃P₃, BeP₅ at 0.8 Å, BeP₅ at 2.9 Å"], "other_endings": [], "bonding": "shortest distance across 2.61 Å (Be–Te, the film's atom first); contacts within 1.17 times their covalent radii and 0.7 Å of both atoms' shortest: Be–Te 2.2 per nm² at 2.61–2.73 Å, P–Sr 4.5 per nm² at 2.97–3.16 Å", "structure": {"cell_A": [[4.723, 9.446, 0.0], [-9.446, 9.446, 0.0], [0.0, 0.0, 53.76]], "symbols": "Sr Te Sr Te Sr Te Sr Te Sr Te Sr Te Sr Te Sr Te Sr Te Sr Te Sr Te Sr Te Sr Te Sr Te Sr Te Sr Te Sr Te Sr Te Sr Te Sr Te Sr Te Sr Te Sr Te Sr Te Sr Te Sr Te Sr Te Sr Te Sr Te Sr Te Sr Te Sr Te Sr Te Sr Te Sr Te Sr Te P Be P P Be Be P P P P P Be Be P P P P P Be Be P P Be P P Be P P Be Be P P P P P Be Be P P P P P Be Be P P Be P P Be P P Be Be P P P P P Be Be P P P P P Be Be P P Be P P Be P P Be Be P P P P P Be Be P P P P P Be Be P P Be P P Be P P Be Be P P P P P Be Be P P P P P Be Be P P Be P P Be P P Be Be P P P P P Be Be P P P P P Be Be P P Be P P Be P P Be Be P P P P P Be Be P P P P P Be Be P P Be P P Be P P Be Be P P P P P Be Be P P P P P Be Be P P Be P", "substrate_atoms": 72, "positions_from_the_learned_potential_A": [[-2.36, 7.09, 6.71], [-4.72, 4.73, 6.58], [-4.72, 4.73, 9.92], [-2.36, 7.09, 9.97], [-2.36, 7.08, 13.27], [-4.72, 4.72, 13.27], [-4.72, 4.72, 16.61], [-2.36, 7.08, 16.61], [-2.32, 7.04, 19.86], [-0.05, 14.18, 19.94], [-4.7, 4.83, 23.22], [-2.27, 7.04, 23.02], [-2.36, 11.81, 6.71], [-4.72, 9.45, 6.58], [-4.72, 9.45, 9.92], [-2.36, 11.81, 9.97], [-2.36, 11.81, 13.27], [-4.72, 9.45, 13.27], [-4.72, 9.45, 16.61], [-2.36, 11.81, 16.61], [-2.37, 11.8, 19.97], [-4.71, 9.45, 19.92], [-4.57, 9.36, 23.23], [-2.31, 11.79, 23.51], [-7.08, 7.09, 6.71], [-4.72, 14.17, 6.58], [-4.72, 14.17, 9.92], [-7.08, 7.09, 9.97], [-7.08, 7.08, 13.27], [-4.72, 14.17, 13.27], [-4.72, 14.17, 16.61], [-7.08, 7.08, 16.61], [-7.11, 7.15, 19.99], [-4.69, 14.16, 19.94], [-4.8, 14.24, 23.23], [-7.14, 7.3, 23.45], [-7.08, 11.81, 6.71], [-9.44, 9.45, 6.58], [-9.44, 9.45, 9.92], [-7.08, 11.81, 9.97], [-7.08, 11.81, 13.27], [-9.45, 9.45, 13.27], [0.0, 0.0, 16.61], [-7.08, 11.81, 16.61], [-7.07, 11.79, 20.02], [-0.02, 0.04, 19.97], [4.53, 9.38, 23.31], [-6.92, 11.65, 23.61], [2.37, 7.09, 6.71], [0.0, 4.73, 6.58], [0.01, 4.73, 9.92], [2.36, 7.09, 9.97], [2.36, 7.08, 13.27], [0.0, 4.72, 13.27], [0.0, 4.72, 16.61], [2.36, 7.08, 16.61], [2.32, 7.05, 19.84], [-0.0, 4.62, 19.98], [0.0, 4.71, 23.49], [2.24, 7.04, 22.96], [-2.36, 2.36, 6.71], [0.0, 9.45, 6.58], [0.01, 9.45, 9.92], [-2.36, 2.37, 9.97], [-2.36, 2.36, 13.27], [0.0, 9.45, 13.27], [0.0, 9.45, 16.61], [-2.36, 2.36, 16.61], [2.33, 11.81, 19.98], [-0.01, 9.48, 19.88], [-0.04, 9.34, 23.14], [2.17, 11.72, 23.57], [0.24, 4.11, 47.18], [-7.21, 10.53, 46.58], [-5.57, 13.57, 47.14], [-3.64, 10.39, 47.17], [-5.2, 7.23, 46.48], [-4.04, 16.67, 46.49], [-5.37, 9.38, 46.3], [-8.97, 9.37, 46.28], [0.14, 6.13, 46.27], [-7.37, 12.61, 46.36], [-5.77, 15.57, 46.27], [-3.79, 12.46, 46.31], [-7.38, 12.52, 44.19], [-5.4, 9.39, 44.07], [-3.81, 12.47, 44.16], [-8.98, 9.36, 44.05], [0.09, 6.21, 44.04], [-5.77, 15.67, 44.02], [-7.14, 8.36, 43.43], [-3.64, 8.35, 43.39], [1.91, 5.1, 43.37], [-5.59, 11.47, 43.36], [-3.98, 14.49, 43.36], [0.37, 2.02, 43.34], [-7.21, 8.28, 41.25], [1.87, 5.23, 41.24], [-3.58, 8.29, 41.23], [-4.0, 14.6, 41.21], [-5.57, 11.38, 41.18], [0.29, 1.93, 41.16], [-5.8, 13.51, 40.54], [0.18, 4.08, 40.52], [-7.31, 10.38, 40.51], [-5.37, 7.26, 40.5], [-3.8, 10.37, 40.49], [-4.16, 16.63, 40.45], [-5.35, 7.29, 38.38], [-5.72, 13.54, 38.34], [-4.14, 16.65, 38.33], [0.16, 4.09, 38.33], [-7.34, 10.39, 38.31], [-3.72, 10.4, 38.29], [-7.45, 12.53, 37.67], [-3.94, 12.53, 37.65], [-5.51, 9.31, 37.62], [-3.57, 6.18, 37.6], [-9.02, 9.24, 37.6], [0.06, 6.19, 37.58], [-7.47, 12.49, 35.5], [-5.48, 9.43, 35.49], [-3.85, 12.49, 35.48], [-8.99, 9.36, 35.46], [-5.84, 15.59, 35.43], [0.03, 6.14, 35.41], [-3.7, 8.28, 34.79], [-7.17, 8.28, 34.77], [1.87, 5.14, 34.76], [-5.63, 11.47, 34.75], [-4.06, 14.58, 34.74], [0.3, 1.94, 34.7], [-5.62, 11.49, 32.63], [-3.62, 8.3, 32.59], [0.31, 1.97, 32.58], [-7.19, 8.29, 32.58], [1.85, 5.15, 32.56], [-3.98, 14.61, 32.54], [-5.35, 7.3, 31.92], [-4.21, 16.74, 31.9], [-5.77, 13.52, 31.87], [-3.84, 10.39, 31.85], [0.16, 4.0, 31.85], [-7.29, 10.39, 31.83], [-5.42, 7.23, 29.74], [-5.79, 13.64, 29.74], [-4.18, 16.65, 29.74], [0.12, 4.15, 29.74], [-3.8, 10.34, 29.67], [-7.35, 10.33, 29.68], [-4.04, 12.43, 29.03], [-7.5, 12.48, 29.12], [-5.55, 9.33, 28.99], [-3.59, 6.22, 28.95], [-9.07, 9.3, 29.02], [-0.04, 6.18, 28.95], [-3.61, 6.24, 26.82], [-4.03, 12.47, 26.79], [-0.05, 6.12, 26.81], [-7.55, 12.54, 26.93], [-5.6, 9.32, 26.76], [-9.05, 9.3, 26.8], [-5.85, 11.48, 26.18], [0.16, 2.01, 26.68], [-3.82, 8.28, 25.99], [-4.18, 14.55, 26.13], [-7.26, 8.08, 26.03], [1.78, 5.11, 26.03], [-2.12, 13.56, 47.18], [-0.13, 10.53, 46.58], [-3.21, 4.12, 47.14], [3.45, 10.39, 47.17], [1.88, 7.23, 46.48], [-1.68, 7.22, 46.49], [1.72, 9.38, 46.3], [-1.88, 9.37, 46.28], [-2.23, 15.57, 46.27], [-0.29, 12.61, 46.36], [-3.41, 6.12, 46.27], [-1.43, 3.01, 46.31], [-0.3, 12.52, 44.19], [1.69, 9.39, 44.07], [-1.45, 3.03, 44.16], [-1.9, 9.36, 44.05], [-2.27, 15.65, 44.04], [-3.4, 6.23, 44.02], [-0.05, 8.36, 43.43], [3.44, 8.35, 43.39], [-0.46, 14.54, 43.37], [1.49, 11.47, 43.36], [-1.61, 5.04, 43.36], [-1.99, 11.46, 43.34], [-0.12, 8.28, 41.25], [-5.22, 5.23, 41.24], [3.5, 8.29, 41.23], [-1.64, 5.16, 41.21], [1.51, 11.38, 41.18], [-2.07, 11.38, 41.16], [-3.43, 4.07, 40.54], [-2.18, 13.52, 40.52], [-0.22, 10.38, 40.51], [1.72, 7.26, 40.5], [3.29, 10.37, 40.49], [-1.8, 7.18, 40.45], [1.73, 7.29, 38.38], [-3.36, 4.1, 38.34], [-1.78, 7.21, 38.33], [-2.21, 13.53, 38.33], [-0.25, 10.39, 38.31], [3.37, 10.4, 38.29], [-0.36, 12.53, 37.67], [-1.58, 3.08, 37.65], [1.58, 9.31, 37.62], [-5.93, 15.63, 37.6], [-1.93, 9.24, 37.6], [-2.3, 15.63, 37.58], [-0.39, 12.49, 35.5], [1.6, 9.43, 35.49], [-1.48, 3.05, 35.48], [-1.91, 9.36, 35.46], [-3.48, 6.15, 35.43], [-2.33, 15.59, 35.41], [3.38, 8.28, 34.79], [-0.08, 8.28, 34.77], [-0.49, 14.59, 34.76], [1.45, 11.47, 34.75], [-1.7, 5.13, 34.74], [-2.06, 11.39, 34.7], [1.47, 11.49, 32.63], [3.46, 8.3, 32.59], [-2.05, 11.42, 32.58], [-0.11, 8.29, 32.58], [-0.52, 14.6, 32.56], [-1.62, 5.16, 32.54], [1.73, 7.3, 31.92], [-1.84, 7.29, 31.9], [-3.41, 4.07, 31.87], [3.25, 10.39, 31.85], [-2.2, 13.45, 31.85], [-0.21, 10.39, 31.83], [1.66, 7.25, 29.73], [-3.45, 4.19, 29.73], [-1.82, 7.26, 29.71], [-2.24, 13.53, 29.69], [3.32, 10.33, 29.68], [-0.28, 10.33, 29.64], [-1.66, 3.01, 29.12], [-0.4, 12.44, 29.0], [1.57, 9.35, 28.97], [-5.97, 15.66, 28.95], [-2.02, 9.34, 28.95], [-2.39, 15.57, 28.98], [-5.98, 15.69, 26.82], [-1.63, 3.08, 26.91], [-2.41, 15.56, 26.87], [-0.46, 12.48, 26.78], [1.57, 9.37, 26.73], [-2.04, 9.36, 26.71], [1.43, 11.51, 26.13], [-2.22, 11.5, 26.09], [3.38, 8.29, 25.98], [-1.81, 5.09, 26.04], [-0.21, 8.19, 26.54], [-0.59, 14.57, 26.11]], "relaxed_positions_A": [[-2.36, 7.09, 6.71], [-4.72, 4.73, 6.58], [-4.72, 4.73, 9.92], [-2.36, 7.09, 9.97], [-2.36, 7.08, 13.27], [-4.72, 4.72, 13.27], [-4.72, 4.72, 16.61], [-2.36, 7.08, 16.61], [-2.33, 7.05, 19.87], [-0.05, 14.17, 19.93], [-4.7, 4.82, 23.2], [-2.28, 7.04, 23.04], [-2.36, 11.81, 6.71], [-4.72, 9.45, 6.58], [-4.72, 9.45, 9.92], [-2.36, 11.81, 9.97], [-2.36, 11.81, 13.27], [-4.72, 9.45, 13.27], [-4.72, 9.45, 16.61], [-2.36, 11.81, 16.61], [-2.37, 11.8, 19.97], [-4.71, 9.45, 19.92], [-4.58, 9.36, 23.23], [-2.32, 11.79, 23.51], [-7.08, 7.09, 6.71], [-4.72, 14.17, 6.58], [-4.72, 14.17, 9.92], [-7.08, 7.09, 9.97], [-7.08, 7.08, 13.27], [-4.72, 14.17, 13.27], [-4.72, 14.17, 16.61], [-7.08, 7.08, 16.61], [-7.11, 7.14, 19.99], [-4.69, 14.16, 19.94], [-4.8, 14.22, 23.22], [-7.14, 7.27, 23.44], [-7.08, 11.81, 6.71], [-9.44, 9.45, 6.58], [-9.44, 9.45, 9.92], [-7.08, 11.81, 9.97], [-7.08, 11.81, 13.27], [-9.45, 9.45, 13.27], [0.0, 0.0, 16.61], [-7.08, 11.81, 16.61], [-7.07, 11.79, 20.02], [-0.03, 0.03, 19.98], [4.54, 9.37, 23.32], [-6.94, 11.65, 23.63], [2.37, 7.09, 6.71], [0.0, 4.73, 6.58], [0.01, 4.73, 9.92], [2.36, 7.09, 9.97], [2.36, 7.08, 13.27], [0.0, 4.72, 13.27], [0.0, 4.72, 16.61], [2.36, 7.08, 16.61], [2.33, 7.06, 19.85], [-0.0, 4.62, 19.99], [0.0, 4.72, 23.49], [2.24, 7.04, 22.98], [-2.36, 2.36, 6.71], [0.0, 9.45, 6.58], [0.01, 9.45, 9.92], [-2.36, 2.37, 9.97], [-2.36, 2.36, 13.27], [0.0, 9.45, 13.27], [0.0, 9.45, 16.61], [-2.36, 2.36, 16.61], [2.33, 11.81, 19.98], [-0.01, 9.48, 19.89], [-0.04, 9.34, 23.15], [2.18, 11.72, 23.59], [0.23, 4.13, 47.18], [-7.21, 10.54, 46.58], [-5.57, 13.58, 47.15], [-3.64, 10.41, 47.17], [-5.21, 7.24, 46.49], [-4.04, 16.68, 46.49], [-5.37, 9.39, 46.3], [-8.97, 9.38, 46.28], [0.13, 6.14, 46.28], [-7.37, 12.63, 46.36], [-5.78, 15.58, 46.27], [-3.79, 12.47, 46.32], [-7.39, 12.54, 44.19], [-5.4, 9.4, 44.07], [-3.82, 12.49, 44.16], [-8.99, 9.37, 44.05], [0.09, 6.22, 44.04], [-5.77, 15.69, 44.02], [-7.14, 8.37, 43.43], [-3.64, 8.36, 43.39], [1.9, 5.11, 43.38], [-5.6, 11.49, 43.37], [-3.98, 14.5, 43.36], [0.36, 2.03, 43.35], [-7.21, 8.3, 41.25], [1.86, 5.24, 41.24], [-3.58, 8.3, 41.23], [-4.01, 14.62, 41.21], [-5.58, 11.4, 41.18], [0.29, 1.95, 41.16], [-5.8, 13.53, 40.55], [0.18, 4.09, 40.53], [-7.31, 10.4, 40.51], [-5.37, 7.28, 40.5], [-3.8, 10.38, 40.49], [-4.16, 16.65, 40.45], [-5.36, 7.3, 38.39], [-5.72, 13.56, 38.35], [-4.15, 16.67, 38.34], [0.15, 4.1, 38.33], [-7.34, 10.41, 38.32], [-3.72, 10.42, 38.29], [-7.45, 12.55, 37.68], [-3.94, 12.55, 37.66], [-5.51, 9.33, 37.63], [-3.57, 6.2, 37.61], [-9.02, 9.26, 37.6], [0.06, 6.2, 37.59], [-7.48, 12.5, 35.5], [-5.49, 9.45, 35.49], [-3.85, 12.51, 35.48], [-9.0, 9.38, 35.46], [-5.84, 15.61, 35.43], [0.02, 6.16, 35.41], [-3.7, 8.29, 34.8], [-7.17, 8.3, 34.78], [1.87, 5.16, 34.76], [-5.64, 11.48, 34.75], [-4.06, 14.59, 34.74], [0.29, 1.96, 34.7], [-5.62, 11.51, 32.64], [-3.63, 8.32, 32.6], [0.31, 1.98, 32.59], [-7.2, 8.31, 32.58], [1.84, 5.17, 32.56], [-3.99, 14.62, 32.54], [-5.36, 7.31, 31.92], [-4.21, 16.75, 31.9], [-5.78, 13.53, 31.87], [-3.84, 10.4, 31.86], [0.16, 4.02, 31.85], [-7.29, 10.41, 31.84], [-5.43, 7.23, 29.75], [-5.79, 13.64, 29.74], [-4.18, 16.67, 29.74], [0.12, 4.14, 29.74], [-3.8, 10.33, 29.67], [-7.35, 10.33, 29.69], [-4.05, 12.42, 29.03], [-7.5, 12.49, 29.12], [-5.55, 9.33, 29.0], [-3.6, 6.22, 28.95], [-9.06, 9.31, 29.03], [-0.04, 6.18, 28.97], [-3.6, 6.25, 26.82], [-4.03, 12.48, 26.79], [-0.03, 6.14, 26.84], [-7.55, 12.54, 26.93], [-5.59, 9.33, 26.78], [-9.04, 9.3, 26.8], [-5.84, 11.48, 26.19], [0.17, 2.0, 26.64], [-3.8, 8.29, 26.0], [-4.18, 14.56, 26.12], [-7.24, 8.1, 26.05], [1.78, 5.12, 26.04], [-2.13, 13.57, 47.18], [-0.13, 10.54, 46.58], [-3.21, 4.13, 47.15], [3.44, 10.41, 47.17], [1.88, 7.24, 46.49], [-1.68, 7.24, 46.49], [1.71, 9.39, 46.3], [-1.89, 9.38, 46.28], [-2.23, 15.59, 46.28], [-0.29, 12.63, 46.36], [-3.42, 6.14, 46.27], [-1.43, 3.03, 46.32], [-0.3, 12.54, 44.19], [1.68, 9.4, 44.07], [-1.45, 3.04, 44.16], [-1.9, 9.37, 44.05], [-2.27, 15.67, 44.04], [-3.41, 6.24, 44.02], [-0.06, 8.37, 43.43], [3.44, 8.36, 43.39], [-0.46, 14.56, 43.38], [1.49, 11.49, 43.37], [-1.62, 5.06, 43.36], [-2.0, 11.48, 43.35], [-0.13, 8.3, 41.25], [-5.22, 5.24, 41.24], [3.5, 8.3, 41.23], [-1.65, 5.17, 41.21], [1.51, 11.4, 41.18], [-2.07, 11.39, 41.16], [-3.44, 4.08, 40.55], [-2.18, 13.54, 40.53], [-0.23, 10.4, 40.51], [1.71, 7.28, 40.5], [3.29, 10.38, 40.49], [-1.8, 7.2, 40.45], [1.73, 7.3, 38.39], [-3.36, 4.11, 38.35], [-1.79, 7.22, 38.34], [-2.21, 13.55, 38.33], [-0.25, 10.41, 38.32], [3.36, 10.42, 38.29], [-0.37, 12.55, 37.68], [-1.58, 3.1, 37.66], [1.57, 9.33, 37.63], [-5.94, 15.64, 37.61], [-1.94, 9.26, 37.6], [-2.31, 15.65, 37.59], [-0.39, 12.5, 35.5], [1.6, 9.45, 35.49], [-1.49, 3.06, 35.48], [-1.91, 9.38, 35.46], [-3.48, 6.16, 35.43], [-2.34, 15.6, 35.41], [3.38, 8.29, 34.8], [-0.09, 8.3, 34.78], [-0.49, 14.6, 34.76], [1.45, 11.48, 34.75], [-1.7, 5.14, 34.74], [-2.07, 11.41, 34.7], [1.46, 11.51, 32.64], [3.46, 8.32, 32.6], [-2.05, 11.43, 32.59], [-0.11, 8.31, 32.58], [-0.52, 14.61, 32.56], [-1.62, 5.18, 32.54], [1.73, 7.31, 31.92], [-1.85, 7.31, 31.9], [-3.42, 4.09, 31.87], [3.24, 10.4, 31.86], [-2.2, 13.46, 31.85], [-0.21, 10.41, 31.84], [1.66, 7.25, 29.74], [-3.46, 4.19, 29.73], [-1.83, 7.26, 29.72], [-2.24, 13.52, 29.69], [3.32, 10.33, 29.69], [-0.28, 10.33, 29.65], [-1.66, 3.01, 29.12], [-0.4, 12.45, 29.01], [1.57, 9.35, 28.98], [-5.97, 15.67, 28.95], [-2.01, 9.34, 28.97], [-2.39, 15.57, 28.97], [-5.97, 15.69, 26.82], [-1.63, 3.08, 26.91], [-2.4, 15.57, 26.87], [-0.46, 12.5, 26.78], [1.57, 9.36, 26.74], [-2.03, 9.38, 26.72], [1.43, 11.51, 26.13], [-2.22, 11.51, 26.1], [3.38, 8.29, 26.0], [-1.79, 5.1, 26.06], [-0.21, 8.2, 26.52], [-0.57, 14.58, 26.1]], "largest_force_eV_per_A": 0.032}, "run_times": ["structure search with the learned potential PET-MAD and D3 (264 atoms): 661 s on 16 vCPUs (AMD EPYC).", "r²SCAN+rVV10 potentials and edges of a bulk crystal in our DFT code, 2 runs (2 to 24 atoms): 6 to 7 s each on 16 vCPUs (AMD EPYC).", "HSE06 band edges of a bulk crystal in our DFT code, 2 runs (2 to 24 atoms): 7 to 12 s each on 16 vCPUs (AMD EPYC).", "r²SCAN+rVV10 relaxation of a slab in our DFT code, 3 runs (72 to 264 atoms): 46 to 947 s each on 16 vCPUs (AMD EPYC, Intel Xeon).", "r²SCAN+rVV10 single point of a slab in our DFT code, 3 runs (72 to 264 atoms): 33 to 255 s each on 16 vCPUs (AMD EPYC, Intel Xeon)."]}